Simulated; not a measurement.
{"material": "Pca2₁ HfO₂(100) on R-3c Fe₂O₃(10-11)", "family": "junctions of semiconductors and insulators", "design": {"substrate": "Fe2O3", "film": "HfO2 Pca2_1", "fit": 1}, "method": "One abrupt interface between two stoichiometric slabs in vacuum, at 0 K, with the film strained to the substrate. Indices are on the axes of each space group's standard setting. Each crystal was relaxed beforehand in r²SCAN+rVV10 in VASP. The learned potential PET-MAD ranked its faces and endings, and with D3 chose the arrangement, and but for magnetic metals and some other magnets set the film's thinning and inner displacements and each slab's far face, which DFT holds as they are. r²SCAN+rVV10 in our DFT code (PAW, 480 eV, dipole correction) relaxed up to 6 Å on each side of the interface, and the same atoms of each slab alone, for up to three pairs of endings. The values are those of the pair with the highest work of separation less the cost of its two cuts, which is the potential's less what the bare slabs gain in DFT. Band edges are those of the unstrained bulk crystals in HSE06, plus any spin–orbit shift from r²SCAN in VASP, lined up by the atoms' potentials in each slab's middle, and followed to the interface along any field there.", "check_against_measurements": {"summary": "The valence offsets were compared with published measurements on 103 pairs, whatever face was measured, and the conduction offsets on 40, many of them derived from measured gaps. They were 0.91 and 0.93 eV off (root mean square). Half of the valence offsets were within 0.38 eV, but 19 missed by over 1 eV, and the worst by 3.9 eV. Sorted afterwards, those with a face that is said to be made neutral by a partly filled plane, or with a warning of a field, did no better than predicting no change, and those with a gap of over 6 eV were about 1.2 eV off. The work and the dipole are unchecked. About a fifth of the library was added after this comparison: most of its magnets, ordered alloys and semimetals, every crystal of over 24 atoms, and those with Pr, Nd or a noble gas.", "properties": {"valence offset": {"bar": "missed, with a mean error in a change of 0.92 eV, against a bar of 0.35 and 1.76 for predicting no change", "least_change_taken_as_resolved": "0.95 eV"}, "conduction offset": {"bar": "missed, with a mean error in a change of 0.70 eV, against a bar of 0.35 and 1.42 for predicting no change", "least_change_taken_as_resolved": "0.95 eV"}}}, "known_limit": "Our DFT code often warns that a k-mesh, which is shifted off Γ, lacks the crystal's symmetry. For 107 bulk crystals with that warning, the HSE06 gaps were within 0.1 eV of VASP's. Its effect on the slabs is untested.", "warnings": ["HSE06 can miss a magnet's gap by over 1 eV. It makes those of iron(III)'s and chromium(III)'s oxides too wide, and those of manganese(II)'s compounds too narrow.", "Nothing tests how far the two crystals would react in time, or whether this interface could be grown. Other faces, endings or oxygen contents can give very different values."], "caution": "Some of these results are doubtful; see the notes after them.", "substrate": {"formula": "Fe2O3", "space_group": "R-3c", "lattice_lengths_A": [4.993, 4.993, 13.698], "face": "(10-11)", "cells_in_the_ending": 1, "outer_planes_before_relaxing": "O, Fe at 0.4 Å, O at 0.8 Å, Fe at 1.2 Å", "on_the_relaxed_bare_face": "each element's outermost atom lies at a depth of 0.0 Å for O and 0.7 Å for Fe", "space_group_note": "The group is that without the spins. The cell was relaxed in a magnetic order of lower symmetry.", "hse06_gap_eV": 3.44, "r2scan_rvv10_gap_without_spin_orbit_coupling_eV": 1.54, "spin_orbit_coupling_included": false, "bare_ionisation_energy_eV": 7.53, "bare_electron_affinity_eV": 4.09}, "film": {"formula": "HfO2", "space_group": "Pca2_1", "lattice_lengths_A": [5.223, 5.015, 5.037], "face": "(100)", "cells_in_the_ending": 1, "outer_planes_before_relaxing": "O, O at 0.5 Å, Hf at 1.1 Å, Hf at 1.4 Å (the cut goes through a plane of O₂, and leaves it partly filled, with O)", "on_the_relaxed_bare_face": "each element's outermost atom lies at a depth of 0.0 Å for O and 0.9 Å for Hf", "note": "The lattice lengths are the unstrained crystal's, and the bare levels the strained film's.", "hse06_gap_eV": 6.04, "r2scan_rvv10_gap_without_spin_orbit_coupling_eV": 4.95, "spin_orbit_coupling_included": true, "bare_ionisation_energy_eV": 8.81, "bare_electron_affinity_eV": 2.77}, "fit": "2 cells of HfO₂(100) on 2 of Fe₂O₃(10-11), with [001] along [1-210], in 47.8 Å² and 194 atoms; the film is strained by −0.9% and −4.5% in the plane and +2.5% along its normal", "values": {"valence_offset_eV": -0.66, "conduction_offset_eV": 1.93, "work_of_separation_J_per_m2": 1.91, "shortest_distance_across_A": 1.91, "interface_dipole_eV": 0.62, "alignment": "straddling (type I), with the lower conduction edge in Fe₂O₃ and the higher valence edge in Fe₂O₃"}, "standard_errors": {}, "definitions": {"valence_offset_eV": "The film's valence edge less the substrate's.", "conduction_offset_eV": "The film's conduction edge less the substrate's.", "work_of_separation_J_per_m2": "The energy to part the interface into two relaxed slabs, with the film still strained.", "shortest_distance_across_A": "The shortest distance between an atom of the substrate and one of the film.", "interface_dipole_eV": "How far joining raises the film's levels against the substrate's, from where a common vacuum level puts them."}, "search": ["the learned potential PET-MAD, with D3's dispersion, relaxed 32 placings, and has a work of separation of 2.04 J/m² for this one", "Fe₂O₃ ends, before relaxing and in one cell of its face, in O, Fe at 0.4 Å, O at 0.8 Å, Fe at 1.2 Å", "HfO₂ ends, before relaxing and in one cell of its face, in O, O at 0.5 Å, Hf at 1.1 Å, Hf at 1.4 Å (the cut goes through a plane of O₂, and leaves it partly filled, with O)", "the potential has no spin, and was given Ga in place of Fe"], "other_endings": [], "bonding": "shortest distance across 1.91 Å (O–Fe, the film's atom first); contacts within 1.17 times their covalent radii and 0.7 Å of both atoms' shortest: O–Fe 8.4 per nm² at 1.91–2.27 Å, Hf–O 8.4 per nm² at 2.08–2.30 Å", "magnetism": ["bulk Fe₂O₃ is antiferromagnetic, with 3.9 µB on Fe, which came lowest from 10 collinear starts in VASP's r²SCAN before it was relaxed, by 102 meV for each magnetic atom; longer and non-collinear orders weren't tried, and the real crystal's may differ", "in our DFT code's spheres, which differ from VASP's, its magnetic atoms nearest the interface have 3.6 to 3.7 µB on Fe, against 3.4 to 3.5 µB on Fe at the bare face; inside the slab they have 3.6 to 3.7 µB on Fe", "Fe₂O₃'s cells are counted as magnetic ones, and its slab's moments needn't cancel", "with spins started as in the bulk, the joined cell has 0.0 µB, and its parts 0.0"], "moments_of_the_structures_atoms_bohr_magnetons": [-0.02, 3.4, -0.12, -3.48, -0.01, 0.13, -3.66, 0.0, 3.6, 0.04, 0.03, 3.68, 0.02, -3.68, -0.0, 0.0, -3.65, 0.0, 3.69, -0.0, 0.0, 3.69, 0.0, -3.69, 0.0, -0.0, -3.69, 0.0, 3.69, 0.0, 0.0, 3.69, -0.0, -3.69, 0.0, -0.0, -3.69, 0.01, 3.69, 0.01, 0.0, 3.68, 0.03, -3.63, 0.08, -0.03, -3.64, 0.03, 3.51, -0.05, 0.02, 3.63, 0.06, -3.69, 0.01, -0.02, 3.4, -0.12, -3.48, -0.01, 0.13, -3.66, 0.0, 3.6, 0.04, 0.03, 3.68, 0.02, -3.68, -0.0, 0.0, -3.65, 0.0, 3.69, -0.0, 0.0, 3.69, 0.0, -3.69, -0.0, 0.0, -3.69, 0.0, 3.69, -0.0, -0.0, 3.69, 0.0, -3.69, 0.0, 0.0, -3.69, -0.0, 3.69, 0.0, 0.0, 3.68, -0.02, -3.69, -0.01, -0.02, -3.64, 0.01, 3.59, 0.04, 0.03, 3.65, 0.09, -3.56, 0.02, 0.0, 0.0, -0.0, -0.0, 0.0, 0.0, 0.0, 0.0, -0.0, -0.0, 0.0, 0.0, 0.0, 0.0, -0.0, -0.0, 0.0, 0.0, 0.0, 0.0, -0.0, -0.0, -0.0, -0.0, 0.0, -0.0, -0.0, -0.0, -0.0, -0.0, 0.0, -0.0, -0.0, 0.0, -0.0, -0.0, 0.0, -0.0, -0.0, 0.0, -0.08, -0.13, 0.0, 0.0, -0.0, -0.0, 0.0, 0.0, 0.0, 0.0, -0.0, -0.0, 0.0, 0.0, 0.0, 0.0, -0.0, -0.0, 0.0, 0.0, 0.0, 0.0, -0.0, -0.0, -0.0, -0.0, -0.0, -0.0, -0.0, -0.0, -0.0, -0.0, 0.0, -0.0, -0.0, -0.0, -0.0, -0.0, 0.0, -0.0, -0.01, 0.01, -0.04, -0.06], "structure": {"cell_A": [[4.993, 0.0, 0.0], [0.0, 9.576, 0.0], [0.0, 0.0, 56.0]], "symbols": "O Fe O Fe O O Fe O Fe O O Fe O Fe O O Fe O Fe O O Fe O Fe O O Fe O Fe O O Fe O Fe O O Fe O Fe O O Fe O Fe O O Fe O Fe O O Fe O Fe O O Fe O Fe O O Fe O Fe O O Fe O Fe O O Fe O Fe O O Fe O Fe O O Fe O Fe O O Fe O Fe O O Fe O Fe O O Fe O Fe O O Fe O Fe O O Fe O Fe O O O Hf Hf O O O O Hf Hf O O O O Hf Hf O O O O Hf Hf O O O O Hf Hf O O O O Hf Hf O O O O Hf Hf O O O O Hf Hf O O O O Hf Hf O O O O Hf Hf O O O O Hf Hf O O O O Hf Hf O O O O Hf Hf O O O O Hf Hf O O", "substrate_atoms": 110, "positions_from_the_learned_potential_A": [[1.43, 3.45, 7.23], [4.92, 2.82, 7.99], [3.7, 1.43, 8.09], [4.68, 9.39, 8.43], [4.02, 4.34, 8.72], [0.79, 2.04, 9.54], [2.46, 1.18, 9.64], [1.39, 4.58, 10.19], [0.0, 3.21, 10.77], [3.24, 2.47, 10.96], [1.72, 0.17, 11.43], [2.49, 4.23, 11.79], [1.02, 2.84, 12.3], [2.5, 1.47, 12.66], [4.23, 0.7, 13.02], [3.26, 3.25, 13.5], [4.99, 2.48, 13.86], [1.53, 1.1, 14.29], [2.5, 4.51, 14.73], [0.77, 3.75, 15.09], [4.23, 1.5, 15.56], [2.5, 0.74, 15.92], [3.46, 4.15, 16.35], [0.0, 2.77, 16.79], [1.73, 2.01, 17.15], [0.77, 4.55, 17.62], [2.5, 3.79, 17.98], [4.03, 2.41, 18.41], [2.5, 1.03, 18.85], [0.77, 0.26, 19.21], [1.73, 2.81, 19.68], [4.99, 2.04, 20.04], [3.46, 0.66, 20.48], [2.5, 4.07, 20.91], [4.23, 3.31, 21.27], [0.77, 1.06, 21.74], [2.5, 0.3, 22.1], [1.53, 3.71, 22.54], [0.0, 2.33, 22.97], [3.26, 1.56, 23.33], [4.23, 4.11, 23.8], [2.49, 3.34, 24.14], [1.0, 1.99, 24.58], [2.53, 0.62, 24.99], [1.66, 4.63, 25.35], [3.29, 2.44, 25.83], [0.0, 1.59, 26.19], [1.6, 0.19, 26.56], [2.33, 3.77, 26.93], [1.0, 2.66, 27.44], [4.34, 0.64, 27.81], [4.6, 4.89, 28.55], [4.14, 3.2, 29.18], [0.56, 1.82, 29.05], [2.18, 0.87, 29.63], [3.92, 8.24, 7.23], [2.43, 7.61, 7.99], [1.21, 6.22, 8.09], [2.18, 4.6, 8.43], [1.52, 9.13, 8.72], [3.29, 6.83, 9.54], [4.96, 5.97, 9.64], [3.89, 9.36, 10.19], [2.5, 8.0, 10.77], [0.74, 7.26, 10.96], [4.21, 4.96, 11.43], [4.99, 9.02, 11.79], [3.51, 7.63, 12.3], [0.0, 6.26, 12.66], [1.73, 5.49, 13.02], [0.77, 8.04, 13.5], [2.5, 7.27, 13.86], [4.03, 5.89, 14.29], [0.0, 9.3, 14.73], [3.26, 8.54, 15.09], [1.73, 6.29, 15.56], [4.99, 5.53, 15.92], [0.96, 8.94, 16.35], [2.5, 7.56, 16.79], [4.23, 6.79, 17.15], [3.26, 9.34, 17.62], [4.99, 8.57, 17.98], [1.53, 7.19, 18.41], [0.0, 5.81, 18.85], [3.26, 5.05, 19.21], [4.23, 7.59, 19.68], [2.5, 6.83, 20.04], [0.96, 5.45, 20.48], [0.0, 8.86, 20.91], [1.73, 8.1, 21.27], [3.26, 5.85, 21.74], [4.99, 5.09, 22.1], [4.03, 8.5, 22.54], [2.5, 7.12, 22.97], [0.77, 6.35, 23.33], [1.73, 8.9, 23.8], [0.02, 8.14, 24.13], [3.48, 6.75, 24.62], [4.95, 5.41, 25.03], [4.26, 9.42, 25.34], [0.75, 7.12, 25.84], [2.5, 6.53, 26.25], [3.79, 5.04, 26.79], [0.05, 8.49, 27.04], [3.34, 7.71, 27.46], [1.34, 5.33, 27.97], [2.6, 9.38, 28.14], [1.03, 8.2, 28.59], [1.8, 6.7, 29.28], [3.41, 5.84, 29.63], [2.64, 5.66, 48.77], [4.91, 8.1, 48.58], [1.32, 9.32, 47.84], [3.76, 6.83, 47.57], [2.16, 7.84, 46.91], [0.12, 0.78, 46.62], [2.62, 0.76, 46.12], [4.59, 7.82, 45.74], [1.32, 6.81, 45.16], [3.8, 9.37, 44.78], [2.01, 8.43, 44.25], [0.09, 5.9, 43.77], [2.58, 5.91, 43.5], [4.45, 8.46, 42.96], [1.33, 9.38, 42.47], [3.82, 6.77, 42.08], [1.97, 7.71, 41.58], [0.1, 0.67, 41.01], [2.6, 0.67, 40.86], [4.46, 7.71, 40.29], [1.33, 6.77, 39.79], [3.82, 9.38, 39.4], [1.95, 8.46, 38.92], [0.09, 5.92, 38.34], [2.59, 5.92, 38.18], [4.45, 8.46, 37.61], [1.33, 9.38, 37.12], [3.82, 6.77, 36.73], [1.97, 7.71, 36.23], [0.11, 0.68, 35.72], [2.63, 0.64, 35.44], [4.49, 7.75, 34.93], [1.31, 6.84, 34.41], [3.84, 9.37, 33.94], [2.08, 8.41, 33.43], [0.02, 5.81, 33.15], [2.53, 5.85, 32.74], [4.7, 8.32, 32.21], [1.29, 9.43, 31.57], [3.86, 6.71, 31.46], [2.43, 7.94, 30.75], [4.82, 0.9, 30.53], [2.64, 0.87, 48.77], [4.91, 3.31, 48.58], [1.32, 4.53, 47.84], [3.76, 2.04, 47.57], [2.16, 3.06, 46.91], [0.12, 5.56, 46.62], [2.62, 5.55, 46.12], [4.59, 3.03, 45.74], [1.32, 2.02, 45.16], [3.8, 4.58, 44.78], [2.01, 3.64, 44.25], [0.09, 1.11, 43.77], [2.58, 1.12, 43.5], [4.45, 3.67, 42.96], [1.33, 4.59, 42.47], [3.82, 1.99, 42.08], [1.97, 2.92, 41.58], [0.1, 5.45, 41.01], [2.6, 5.46, 40.86], [4.46, 2.92, 40.29], [1.33, 1.99, 39.79], [3.82, 4.59, 39.4], [1.95, 3.67, 38.92], [0.09, 1.13, 38.34], [2.59, 1.13, 38.18], [4.45, 3.67, 37.61], [1.33, 4.59, 37.12], [3.82, 1.99, 36.73], [1.97, 2.92, 36.23], [0.07, 5.46, 35.7], [2.56, 5.48, 35.47], [4.46, 2.89, 34.9], [1.32, 1.91, 34.45], [3.73, 4.53, 34.09], [1.92, 3.58, 33.55], [0.23, 0.97, 33.1], [2.67, 1.13, 32.51], [4.23, 3.69, 32.1], [1.13, 4.47, 31.87], [3.39, 2.25, 30.9], [1.62, 3.17, 30.5], [0.64, 5.93, 30.57]], "relaxed_positions_A": [[1.43, 3.45, 7.23], [4.92, 2.82, 7.99], [3.7, 1.43, 8.09], [4.68, 9.39, 8.43], [4.02, 4.34, 8.72], [0.79, 2.04, 9.54], [2.46, 1.18, 9.64], [1.39, 4.58, 10.19], [0.0, 3.21, 10.77], [3.24, 2.47, 10.96], [1.72, 0.17, 11.43], [2.49, 4.23, 11.79], [1.02, 2.84, 12.3], [2.5, 1.47, 12.66], [4.23, 0.7, 13.02], [3.26, 3.25, 13.5], [4.99, 2.48, 13.86], [1.53, 1.1, 14.29], [2.5, 4.51, 14.73], [0.77, 3.75, 15.09], [4.23, 1.5, 15.56], [2.5, 0.74, 15.92], [3.46, 4.15, 16.35], [0.0, 2.77, 16.79], [1.73, 2.01, 17.15], [0.77, 4.55, 17.62], [2.5, 3.79, 17.98], [4.03, 2.41, 18.41], [2.5, 1.03, 18.85], [0.77, 0.26, 19.21], [1.73, 2.81, 19.68], [4.99, 2.04, 20.04], [3.46, 0.66, 20.48], [2.5, 4.07, 20.91], [4.23, 3.31, 21.27], [0.77, 1.06, 21.74], [2.5, 0.3, 22.1], [1.53, 3.71, 22.54], [0.0, 2.33, 22.97], [3.26, 1.56, 23.33], [4.23, 4.11, 23.8], [2.5, 3.34, 24.15], [0.98, 1.97, 24.59], [2.51, 0.6, 25.0], [1.66, 4.61, 25.37], [3.31, 2.45, 25.86], [-0.02, 1.61, 26.21], [1.62, 0.2, 26.6], [2.39, 3.76, 26.99], [1.03, 2.66, 27.44], [4.32, 0.66, 27.85], [4.66, 4.89, 28.61], [4.17, 3.19, 29.22], [0.57, 1.8, 29.07], [2.2, 0.84, 29.74], [3.92, 8.24, 7.23], [2.43, 7.61, 7.99], [1.21, 6.22, 8.09], [2.18, 4.6, 8.43], [1.52, 9.13, 8.72], [3.29, 6.83, 9.54], [4.96, 5.97, 9.64], [3.89, 9.36, 10.19], [2.5, 8.0, 10.77], [0.74, 7.26, 10.96], [4.21, 4.96, 11.43], [4.99, 9.02, 11.79], [3.51, 7.63, 12.3], [0.0, 6.26, 12.66], [1.73, 5.49, 13.02], [0.77, 8.04, 13.5], [2.5, 7.27, 13.86], [4.03, 5.89, 14.29], [0.0, 9.3, 14.73], [3.26, 8.54, 15.09], [1.73, 6.29, 15.56], [4.99, 5.53, 15.92], [0.96, 8.94, 16.35], [2.5, 7.56, 16.79], [4.23, 6.79, 17.15], [3.26, 9.34, 17.62], [4.99, 8.57, 17.98], [1.53, 7.19, 18.41], [0.0, 5.81, 18.85], [3.26, 5.05, 19.21], [4.23, 7.59, 19.68], [2.5, 6.83, 20.04], [0.96, 5.45, 20.48], [0.0, 8.86, 20.91], [1.73, 8.1, 21.27], [3.26, 5.85, 21.74], [4.99, 5.09, 22.1], [4.03, 8.5, 22.54], [2.5, 7.12, 22.97], [0.77, 6.35, 23.33], [1.73, 8.9, 23.8], [0.01, 8.12, 24.15], [3.44, 6.75, 24.63], [4.93, 5.38, 25.09], [4.25, 9.43, 25.34], [0.74, 7.15, 25.85], [2.47, 6.46, 26.3], [3.91, 5.03, 26.79], [0.02, 8.47, 27.06], [3.29, 7.69, 27.48], [1.43, 5.36, 27.93], [2.6, 9.39, 28.19], [0.96, 8.2, 28.62], [1.82, 6.73, 29.27], [3.39, 5.8, 29.66], [2.64, 5.65, 48.77], [4.91, 8.09, 48.58], [1.31, 9.31, 47.84], [3.75, 6.82, 47.57], [2.16, 7.83, 46.91], [0.11, 0.77, 46.62], [2.61, 0.76, 46.12], [4.58, 7.81, 45.74], [1.31, 6.8, 45.17], [3.79, 9.36, 44.78], [2.0, 8.42, 44.25], [0.09, 5.89, 43.77], [2.58, 5.9, 43.5], [4.44, 8.45, 42.96], [1.32, 9.37, 42.47], [3.82, 6.76, 42.08], [1.96, 7.7, 41.59], [0.1, 0.66, 41.01], [2.59, 0.66, 40.86], [4.46, 7.7, 40.29], [1.32, 6.77, 39.79], [3.82, 9.37, 39.41], [1.95, 8.45, 38.92], [0.09, 5.91, 38.34], [2.58, 5.91, 38.18], [4.44, 8.45, 37.61], [1.32, 9.37, 37.12], [3.82, 6.76, 36.73], [1.96, 7.7, 36.23], [0.1, 0.67, 35.71], [2.62, 0.63, 35.45], [4.48, 7.74, 34.93], [1.3, 6.83, 34.41], [3.84, 9.36, 33.96], [2.07, 8.42, 33.45], [0.02, 5.81, 33.14], [2.52, 5.85, 32.75], [4.69, 8.3, 32.22], [1.29, 9.44, 31.61], [3.85, 6.7, 31.47], [2.42, 7.93, 30.77], [4.8, 0.85, 30.54], [2.64, 0.86, 48.77], [4.91, 3.3, 48.58], [1.31, 4.52, 47.84], [3.75, 2.03, 47.57], [2.16, 3.05, 46.91], [0.11, 5.55, 46.62], [2.61, 5.54, 46.12], [4.58, 3.02, 45.74], [1.31, 2.01, 45.17], [3.79, 4.57, 44.78], [2.0, 3.63, 44.25], [0.09, 1.11, 43.77], [2.58, 1.11, 43.5], [4.44, 3.66, 42.96], [1.32, 4.58, 42.47], [3.82, 1.98, 42.08], [1.96, 2.91, 41.59], [0.1, 5.45, 41.01], [2.59, 5.45, 40.86], [4.46, 2.91, 40.29], [1.32, 1.98, 39.79], [3.82, 4.58, 39.41], [1.95, 3.66, 38.92], [0.09, 1.12, 38.34], [2.58, 1.12, 38.18], [4.44, 3.66, 37.61], [1.32, 4.58, 37.12], [3.82, 1.98, 36.73], [1.96, 2.91, 36.23], [0.06, 5.44, 35.7], [2.55, 5.47, 35.47], [4.45, 2.88, 34.9], [1.32, 1.91, 34.45], [3.73, 4.53, 34.1], [1.91, 3.59, 33.56], [0.21, 0.99, 33.1], [2.66, 1.14, 32.57], [4.24, 3.69, 32.11], [1.14, 4.47, 31.88], [3.41, 2.23, 30.96], [1.66, 3.16, 30.52], [0.62, 5.89, 30.54]], "largest_force_eV_per_A": 0.066}, "notes_on_the_results": {"warnings": ["In the slab of HfO₂, the elements' potentials have shifted from the bulk's by amounts that differ by 0.26 eV, and their mean places its edges.", "HfO₂'s bare levels, and so the dipole, are those of its partly filled plane, and may be far from a real surface's. So may the line-up, where the crystals hardly bond."]}, "run_times": ["structure search with the learned potential PET-MAD and D3 (194 atoms): 535 s on 16 vCPUs (AMD EPYC).", "r²SCAN+rVV10 potentials and edges of a bulk crystal in our DFT code, 2 runs (10 to 12 atoms): 8 to 10 s each on 16 vCPUs (AMD EPYC, Intel Xeon).", "HSE06 band edges of a bulk crystal in our DFT code, 2 runs (10 to 12 atoms): 11 to 16 s each on 16 vCPUs (AMD EPYC).", "r²SCAN+rVV10 relaxation of a slab in our DFT code, 3 runs (84 to 194 atoms): 103 to 1,623 s each on 16 vCPUs (AMD EPYC).", "r²SCAN+rVV10 single point of a slab in our DFT code, 3 runs (84 to 194 atoms): 37 to 459 s each on 16 vCPUs (AMD EPYC, Intel Xeon)."]}